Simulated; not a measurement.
{"subject": "Diffusion of the Al interstitial along the coincidence interface of RuAl(110) with Ti(0001)", "series": ["Interstitials diffusing along the coincidence interface of RuAl(110) with Ti(0001), in which the moving element changes", "Diffusion of the Al interstitial along interfaces of RuAl (CsCl type), in which the liner or cap changes"], "method": "Plane-wave PAW r²SCAN in our DFT code, at a cutoff of 450 eV, with no spin–orbit coupling, zero-point energy, tunnelling or entropy. The periodic cell has 192 sites and one defect, 9.9 Å from its images. Its size is fixed, as are the atoms at its second interface, 12.8 Å away through the RuAl and 9.4 Å on the other side. The perfect crystal's cell has 128 sites, and meshes that are about as dense. The perfect crystal's lowest form was also relaxed in r²SCAN in a cell of 432 sites. That changes its lowest energy by -0.10 eV in r²SCAN, and the segregation energies count from there. PBEsol and RPBE take r²SCAN's change. The perfect crystal's barriers are still the smaller cell's. A learned potential proposed the defect's forms and the hops between them, some of several atoms at once, from 4.5 Å into the RuAl, where heights are negative, to 1.0 Å beyond the interface. An optimiser of ours then relaxed on r²SCAN's forces the forms that might be lowest, and the forms and saddles of the lowest routes, aiming at 0.03 eV/Å, on 3 k-points and with a Gaussian smearing of 0.25 eV. Those runs had no spin. Hops in which atoms pass from site to site in a ring round the cell, or that take an antisite about half its width from the rest of the defect, were left out. Each relaxed hop was traced from end to end, in steps that move no atom by more than about 1 Å, so a short one may have no points but its ends and its top. No frequencies were calculated. Each energy is a single point on 20 k-points, with a search for lower electronic states, extrapolated from a smearing of 0.15 eV. There the program solves a few k-points and interpolates to the rest, and the search's trials take a coarser mesh. The other methods are such single points on r²SCAN's deciding structures, on 20 k-points, scaled to their own volume of RuAl: PBEsol (360 eV, lengths × 0.9975) and RPBE (360 eV, lengths × 1.0131). Lengths, charges and moments are r²SCAN's. A route is a chain of hops that carries the defect on without end, at least partly along the named direction, and its migration barrier is its highest point over that defect's lowest form. Forms with Al on the other element's site, beside an extra atom of that, were sought too, and a barrier counts from one if it's lowest. Hops to them weren't sought systematically, though any that turned up count, and that atom wasn't followed away. The clean interface has the crystal's composition, and a strongly bound defect may mean that a real one doesn't. Each migration barrier counts from the lowest state in its own cell, so where the interface binds the mover it can have a higher one than the crystal and still carry more.", "known_errors": "In random cases without a gap, a second search, twice as hard and on another potential, changed the easiest direction's value by 0.03 eV on average (2% of the mean value), and by over 0.1 eV in 4 of 32, and the other direction's by 0.02 eV on average (1% of the mean value), and by over 0.1 eV in 3 of 32. In tests, mostly of metals' grain boundaries, a new search in a cell of about twice the area changed the easiest direction's value by 0.15 eV on average (8% of the mean value), and by over 0.1 eV in 7 of 12, and the other direction's by 0.13 eV on average (6% of the mean value), and by over 0.1 eV in 3 of 11. One ordered boundary or interface at 0 K isn't a real one, which is more disordered and has many routes. ", "lab_check": "This sort missed its lab check, of activation energies along wires' interfaces. Differences between liners or caps were off by 0.39 eV, or 128% of their measured size. Real liners and caps are often amorphous, and ours are crystals.", "clean_interface": {"method": "r²SCAN", "surface_cells_of_wire_and_partner": [10, 18], "angle_between_their_shortest_lattice_vectors_deg": 5.3, "wire_strain_percent": 0, "partner_principal_strains_percent": [-2.2, -4.2], "wire_thickness_A": 12.8, "partner_thickness_A": 9.5, "wire_atoms_in_a_full_layer": 20, "wire_atoms_added_at_the_interface": 0, "wires_outer_layers": [{"atoms": 20, "spacing_from_the_partners_first_layer_A": 2.24}], "pairs_across_the_interface": {"Al-Ti": {"shortest_A": 2.73, "within_3.37_A": {"pairs_per_nm2": 25.4, "mean_A": 2.95}}, "Ru-Ti": {"shortest_A": 2.46, "within_3.67_A": {"pairs_per_nm2": 31.8, "mean_A": 2.91}}}, "work_of_separation_J_m2": 4.82, "work_of_parting_one_layer_within_the_wire_J_m2": 4.22, "found_by": "learned potentials' searches over translations and the number of the wire's formula units, with the lowest forms relaxed in r²SCAN. The orientation and termination were chosen, and the interface was kept sharp."}, "doubts": ["Some of these results are doubtful; see the notes after them."], "in_the_perfect_crystal": [{"defect": "the Al interstitial", "searched": {"PET-MAD": {"starts": 105, "forms": 3, "paths": 252}, "r²SCAN": {"forms": 2, "paths": 1, "further_tops_looked_at": 9}}, "forms": [{"form": "A", "antisites": ["Al on Ru"], "atoms_between_sites": ["Ru", "Ru"], "Al_atom_farthest_off_a_site": {"neighbours_A": {"Ru": [2.23, 2.41], "Al": [2.54, 2.54, 2.54, 2.54]}, "next_atom_beyond_those_A": 2.9, "Voronoi_volume_A3": 13.3, "from_the_nearest_Al_site_A": 2.28, "Bader_charge_e": 1.49}, "host_atoms_well_off_their_sites": 3, "over_the_lowest_form_eV": {"r²SCAN": 0.0}}, {"form": "B", "atoms_between_sites": ["Al", "Al"], "Al_atom_farthest_off_a_site": {"neighbours_A": {"Al": [2.16, 2.49, 2.49], "Ru": [2.22, 2.22, 2.68, 2.68, 2.68, 2.68]}, "next_atom_beyond_those_A": 3.15, "Voronoi_volume_A3": 11.6, "from_the_nearest_Al_site_A": 1.13}, "host_atoms_well_off_their_sites": 2, "over_the_lowest_form_eV": {"r²SCAN": 0.44}}], "main_hops": [{"hop": 1, "between_forms": ["A", "B"], "atoms_that_move_A": [["Al", 1.31], ["Ru", 1.29], ["Ru", 0.9], ["Al", 0.81]], "Al_at_the_top": {"neighbours_A": {"Ru": [2.24, 2.28, 2.66, 2.66], "Al": [2.24, 2.48, 2.48, 2.77]}, "next_atom_beyond_those_A": 3.03, "Voronoi_volume_A3": 12.2, "moment_muB": 0.01}, "top_over_its_two_ends_eV": {"r²SCAN": [0.53, 0.1]}, "top_over_the_lowest_form_eV": {"r²SCAN": 0.53}}], "lowest_route_in_any_direction": {"hops_in_a_repeat": 2, "repeat_A": 4.21, "highest_hop": 1, "migration_barrier_eV": {"r²SCAN": 0.53, "PBEsol": 0.33, "RPBE": 0.38}}}], "at_the_interface": [{"defect": "the Al interstitial", "searched": {"PET-MAD": {"starts": 396, "forms": 23, "paths": 465}, "r²SCAN": {"forms": 10, "paths": 4, "further_tops_looked_at": 15}}, "forms": [{"form": "A", "atoms_between_sites": ["Al", "Ti", "Ti"], "Al_atom_farthest_off_a_site": {"height_A": 1.09, "neighbours_A": {"Ti": [2.46, 2.52, 2.52, 2.64, 2.69, 2.95, 3.04, 3.15], "Al": [2.68, 2.97], "Ru": [2.98, 3.04]}, "next_atom_beyond_those_A": 3.74, "Voronoi_volume_A3": 14.9, "from_the_nearest_Al_site_A": 2.61, "moment_muB": -0.01}, "host_atoms_well_off_their_sites": 3, "over_the_lowest_form_eV": {"r²SCAN": 0.0}}, {"form": "B", "atoms_between_sites": ["Al", "Al"], "Al_atom_farthest_off_a_site": {"height_A": -1.96, "neighbours_A": {"Al": [2.18, 2.44, 2.47], "Ru": [2.3, 2.31, 2.69, 2.7, 2.78, 2.78]}, "next_atom_beyond_those_A": 3.29, "Voronoi_volume_A3": 12.3, "from_the_nearest_Al_site_A": 1.27}, "host_atoms_well_off_their_sites": 2, "over_the_lowest_form_eV": {"r²SCAN": 1.66}}, {"form": "C", "antisites": ["Al on Ru"], "atoms_between_sites": ["Ru", "Ru"], "Al_atom_farthest_off_a_site": {"height_A": -4.83, "neighbours_A": {"Ru": [2.22, 2.37, 2.78, 2.85], "Al": [2.53, 2.54, 2.55, 2.56]}, "next_atom_beyond_those_A": 2.92, "Voronoi_volume_A3": 13.1, "from_the_nearest_Al_site_A": 2.21}, "host_atoms_well_off_their_sites": 2, "over_the_lowest_form_eV": {"r²SCAN": 1.73}}, {"form": "D", "antisites": ["Al on Ru"], "atoms_between_sites": ["Ru", "Ru"], "Al_atom_farthest_off_a_site": {"height_A": -4.81, "neighbours_A": {"Ru": [2.22, 2.37, 2.78, 2.87], "Al": [2.54, 2.54, 2.55, 2.57]}, "next_atom_beyond_those_A": 2.91, "Voronoi_volume_A3": 13.2, "from_the_nearest_Al_site_A": 2.21}, "host_atoms_well_off_their_sites": 2, "over_the_lowest_form_eV": {"r²SCAN": 1.76}}, {"form": "E", "atoms_between_sites": ["Al", "Ru", "Ru"], "Al_atom_farthest_off_a_site": {"height_A": -4.81, "neighbours_A": {"Ru": [2.22, 2.37, 2.78], "Al": [2.53, 2.54, 2.55, 2.56]}, "next_atom_beyond_those_A": 2.87, "Voronoi_volume_A3": 13.2, "from_the_nearest_Al_site_A": 2.21}, "host_atoms_well_off_their_sites": 2, "over_the_lowest_form_eV": {"r²SCAN": 1.79}}, {"form": "F", "atoms_between_sites": ["Al", "Ru", "Ru"], "Al_atom_farthest_off_a_site": {"height_A": -4.87, "neighbours_A": {"Ru": [2.22, 2.38], "Al": [2.52, 2.53, 2.53, 2.53]}, "next_atom_beyond_those_A": 2.86, "Voronoi_volume_A3": 13.0, "from_the_nearest_Al_site_A": 2.2}, "host_atoms_well_off_their_sites": 2, "over_the_lowest_form_eV": {"r²SCAN": 1.92}}, {"form": "G", "antisites": ["Al on Ru"], "atoms_between_sites": ["Ru", "Ru"], "Al_atom_farthest_off_a_site": {"height_A": -1.22, "neighbours_A": {"Ru": [2.29, 2.49, 2.74, 2.92], "Al": [2.49, 2.53, 2.56, 2.99, 2.99, 3.07], "Ti": [2.88, 2.89, 2.92]}, "next_atom_beyond_those_A": 3.86, "Voronoi_volume_A3": 13.7, "from_the_nearest_Al_site_A": 2.21}, "host_atoms_well_off_their_sites": 3, "over_the_lowest_form_eV": {"r²SCAN": 1.96}}, {"form": "H", "atoms_between_sites": ["Al", "Al"], "Al_atom_farthest_off_a_site": {"height_A": -4.76, "neighbours_A": {"Al": [2.15, 2.49, 2.5], "Ru": [2.22, 2.22, 2.6, 2.64, 2.68, 2.72]}, "next_atom_beyond_those_A": 3.15, "Voronoi_volume_A3": 11.5, "from_the_nearest_Al_site_A": 1.13}, "host_atoms_well_off_their_sites": 2, "over_the_lowest_form_eV": {"r²SCAN": 2.29}}], "main_hops": [{"hop": 1, "between_forms": ["G", "A"], "atoms_that_move_A": [["Al", 2.96], ["Al", 2.91], ["Al", 2.84], ["Ru", 1.95], ["Ti", 1.65], ["Ru", 1.25], ["Ti", 0.96], ["Ti", 0.9], ["Ti", 0.9]], "Al_at_the_top": {"height_A": -1.22, "neighbours_A": {"Ru": [2.29, 2.49, 2.74, 2.92], "Al": [2.49, 2.53, 2.56, 2.99, 2.99, 3.07], "Ti": [2.88, 2.89, 2.92]}, "next_atom_beyond_those_A": 3.86, "Voronoi_volume_A3": 13.7}, "top": "Its higher end, as no barrier was found between the two.", "top_over_its_two_ends_eV": {"r²SCAN": [0.0, 1.96]}, "top_over_the_lowest_form_eV": {"r²SCAN": 1.96}}, {"hop": 2, "between_forms": ["G", "D"], "atoms_that_move_A": [["Al", 2.88], ["Al", 2.67], ["Al", 2.07], ["Ru", 2.02], ["Ru", 1.43], ["Ru", 1.36]], "Al_at_the_top": {"height_A": -2.56, "neighbours_A": {"Al": [2.28, 2.55, 2.63, 2.72], "Ru": [2.36, 2.42, 2.48, 2.56, 2.78, 2.86]}, "next_atom_beyond_those_A": 3.14, "Voronoi_volume_A3": 12.4, "moment_muB": 0.0}, "top_over_its_two_ends_eV": {"r²SCAN": [0.28, 0.48]}, "top_over_the_lowest_form_eV": {"r²SCAN": 2.24}}, {"hop": 3, "between_forms": ["D", "A"], "atoms_that_move_A": [["Al", 2.6], ["Al", 2.49], ["Al", 2.16], ["Ru", 1.5], ["Ti", 1.17], ["Ti", 0.96]], "Al_at_the_top": {"height_A": -2.57, "neighbours_A": {"Al": [2.27, 2.55, 2.63, 2.72], "Ru": [2.36, 2.42, 2.48, 2.56, 2.78, 2.86]}, "next_atom_beyond_those_A": 3.14, "Voronoi_volume_A3": 12.4, "moment_muB": 0.0}, "top_over_its_two_ends_eV": {"r²SCAN": [0.48, 2.24]}, "top_over_the_lowest_form_eV": {"r²SCAN": 2.24}}], "lowest_route_along_[001]": {"hops_in_a_repeat": 3, "repeat_A": {"[001]": 8.95, "[1-10]": 4.22}, "highest_hop": 3, "migration_barrier_eV": {"r²SCAN": 2.24, "PBEsol": 2.7, "RPBE": 2.02}}, "lowest_route_along_[1-10]": {"hops_in_a_repeat": 3, "repeat_A": {"[001]": 8.95, "[1-10]": 4.22}, "highest_hop": 3, "migration_barrier_eV": {"r²SCAN": 2.24, "PBEsol": 2.7, "RPBE": 2.02}}}], "result": {"in the perfect crystal": {"migration_barrier_eV": {"r²SCAN": 0.53, "PBEsol": 0.33, "RPBE": 0.38}}, "along [001]": {"migration_barrier_eV": {"r²SCAN": 2.24, "PBEsol": 2.7, "RPBE": 2.02}}, "along [1-10]": {"migration_barrier_eV": {"r²SCAN": 2.24, "PBEsol": 2.7, "RPBE": 2.02}}, "segregation_energy_eV_negative_if_bound": {"r²SCAN": -1.86, "PBEsol": -2.68, "RPBE": -1.81}, "easiest_top_over_the_lowest_state_in_the_perfect_crystal_eV": {"r²SCAN": 0.38, "PBEsol": 0.01, "RPBE": 0.22}, "easiest_direction_less_the_perfect_crystal_eV": {"r²SCAN": 1.71, "PBEsol": 2.37, "RPBE": 1.64}, "agreement": "The methods agree on the sign. In r²SCAN, PBEsol and RPBE the migration barrier is higher along the interface. They span 0.73 eV, or 31% of the largest.", "with_the_segregation_energy_counted": {"about": "That difference plus the segregation energy is the change in the activation energy of the flux that this defect carries, while it's dilute and in equilibrium with the perfect crystal. A strongly bound one soon fills its sites, and then gains less. Another defect may carry more.", "easiest_direction_less_the_perfect_crystal_eV": {"r²SCAN": -0.15, "PBEsol": -0.32, "RPBE": -0.16}, "agreement": "The methods agree on the sign. In r²SCAN, PBEsol and RPBE that flux has a lower activation energy along the interface. They span 0.17 eV, or 53% of the largest."}, "second_code": "On the same structures and the relaxations' k-points, r²SCAN gives the easiest route a migration barrier of 2.23 eV in our DFT code and 2.20 eV in VASP, 1% apart.", "log10_rates": {"about": "The common logarithm of (kT/h) exp(−E/kT), per second, with that migration barrier as E. The prefactor is assumed, and entropies and correlation are left out, so it may be off by a few powers of ten. It's for a defect that is already there.", "at_100_C": {"easiest direction": {"r²SCAN": -17.4, "PBEsol": -23.6, "RPBE": -14.4, "spread": 9.2}, "perfect crystal": {"r²SCAN": 5.7, "PBEsol": 8.4, "RPBE": 7.8, "spread": 2.7}}, "at_400_C": {"easiest direction": {"r²SCAN": -3.6, "PBEsol": -7.1, "RPBE": -2.0, "spread": 5.1}, "perfect crystal": {"r²SCAN": 9.2, "PBEsol": 10.7, "RPBE": 10.3, "spread": 1.5}}}}, "structures": {"of": "the Al interstitial, at the interface, relaxed in r²SCAN", "cell_A": [[8.9482, 4.2182, 0.0], [-2.9827, 12.6547, 0.0], [-0.1492, -0.9537, 22.2344]], "interface_at_z_A": 11.12, "symbols": "Ru Ru Ru Ru Ru Ru Ru Ru Ru Ru Ti Ti Ti Ti Ti Ti Ti Ti Ti Ti Ti Ti Ti Ti Ti Ti Ti Ti Al Al Al Al Al Al Al Al Al Al Ru Ru Ru Ru Ru Ru Ru Ru Ru Ru Ru Ru Ru Ru Ru Ru Ru Ru Ru Ru Ru Ru Ru Ru Ru Ru Ru Ru Ru Ru Ru Ru Ru Ru Ru Ru Ru Ru Ru Ru Ru Ru Ru Ru Ru Ru Ru Ru Ru Ru Ti Ti Ti Ti Ti Ti Ti Ti Ti Ti Ti Ti Ti Ti Ti Ti Ti Ti Ti Ti Ti Ti Ti Ti Ti Ti Ti Ti Ti Ti Ti Ti Ti Ti Ti Ti Ti Ti Ti Ti Ti Ti Ti Ti Ti Ti Ti Ti Ti Ti Ti Ti Ti Ti Al Al Al Al Al Al Al Al Al Al Al Al Al Al Al Al Al Al Al Al Al Al Al Al Al Al Al Al Al Al Al Al Al Al Al Al Al Al Al Al Al Al Al Al Al Al Al Al Al Al Al", "lowest_form_A": [[-0.14, -0.89, 21.57], [-0.09, 3.38, 21.46], [-0.14, 7.58, 21.45], [-0.17, 11.75, 21.54], [2.89, 3.37, 21.54], [2.87, 7.56, 21.46], [2.82, 11.73, 21.48], [5.86, 3.34, 21.57], [5.86, 7.55, 21.42], [5.82, 11.78, 21.43], [5.66, 13.47, 19.33], [6.72, 10.92, 19.28], [-1.22, 3.97, 19.33], [-0.05, 1.44, 19.28], [3.97, 11.2, 19.32], [4.97, 8.47, 19.32], [6.04, 5.85, 19.37], [7.35, 3.35, 19.55], [1.17, 11.45, 19.47], [2.27, 8.81, 19.4], [3.26, 6.08, 19.41], [4.46, 3.52, 19.54], [2.78, 13.7, 19.25], [-0.48, 9.04, 19.4], [0.5, 6.36, 19.38], [1.59, 3.73, 19.47], [2.86, 1.25, 19.24], [-1.7, 11.62, 19.53], [1.38, 1.24, 21.7], [1.42, 5.46, 21.79], [1.3, 9.68, 21.8], [4.34, 1.22, 21.7], [4.41, 5.44, 21.79], [4.32, 9.67, 21.76], [4.3, 13.88, 21.74], [7.38, 5.45, 21.75], [-1.6, 5.46, 21.75], [-1.68, 9.68, 21.79], [0.05, 2.2, 1.52], [0.04, 6.4, 1.53], [0.01, 10.62, 1.56], [3.01, 2.19, 1.5], [3.03, 6.4, 1.56], [3.01, 10.62, 1.55], [3.0, 14.83, 1.51], [6.02, 6.41, 1.54], [6.0, 10.62, 1.53], [5.97, 14.83, 1.54], [0.05, 4.3, 3.62], [0.04, 8.51, 3.61], [0.03, 12.73, 3.62], [3.02, 4.3, 3.63], [3.03, 8.51, 3.61], [3.02, 12.73, 3.62], [6.0, 4.29, 3.64], [6.02, 8.52, 3.61], [6.0, 12.73, 3.61], [0.04, 0.07, 3.63], [0.05, 6.41, 5.75], [0.05, 10.62, 5.75], [3.02, 2.19, 5.75], [3.04, 6.41, 5.74], [3.03, 10.62, 5.74], [3.02, 14.84, 5.75], [6.03, 6.41, 5.74], [6.03, 10.62, 5.75], [6.0, 14.84, 5.74], [0.06, 2.19, 5.75], [0.06, 8.52, 7.86], [0.04, 12.72, 7.87], [3.04, 4.3, 7.9], [3.06, 8.52, 7.81], [3.01, 12.74, 7.82], [6.02, 4.29, 7.9], [6.06, 8.52, 7.85], [6.03, 12.73, 7.82], [0.04, 0.08, 7.89], [0.07, 4.31, 7.9], [-0.01, 10.58, 10.04], [3.03, 2.17, 10.06], [3.11, 6.44, 10.0], [3.1, 10.66, 10.09], [3.02, 14.81, 10.06], [6.05, 6.44, 10.04], [6.02, 10.61, 10.11], [6.02, 14.79, 10.09], [0.04, 2.2, 10.05], [0.15, 6.46, 10.04], [4.46, 14.62, 12.04], [5.64, 12.1, 12.2], [5.95, 9.03, 12.31], [7.5, 6.51, 12.04], [3.13, 12.36, 12.18], [3.35, 9.12, 12.24], [4.64, 6.63, 12.06], [5.98, 4.27, 12.4], [-0.2, 12.58, 12.4], [1.4, 10.72, 11.92], [1.83, 6.45, 12.0], [3.17, 4.29, 12.44], [4.51, 1.97, 12.04], [-1.63, 10.21, 12.17], [-1.19, 6.53, 12.05], [0.2, 4.41, 12.47], [1.5, 2.15, 12.0], [-0.01, -0.05, 12.4], [5.5, 13.56, 14.52], [6.6, 10.8, 14.65], [-1.28, 4.06, 14.65], [0.02, 1.62, 14.52], [3.82, 10.98, 14.5], [4.85, 8.44, 14.71], [6.11, 5.97, 14.55], [7.34, 3.45, 14.69], [1.05, 11.39, 14.63], [2.06, 8.68, 14.62], [3.28, 6.15, 14.55], [4.53, 3.63, 14.76], [2.74, 13.72, 14.52], [-0.77, 8.95, 14.6], [0.43, 6.39, 14.55], [1.68, 3.88, 14.76], [2.83, 1.4, 14.59], [-1.76, 11.62, 14.71], [4.19, 14.41, 17.0], [5.29, 11.85, 16.94], [6.43, 9.25, 17.06], [7.56, 6.62, 16.99], [2.51, 12.04, 17.0], [3.62, 9.52, 17.01], [4.76, 6.83, 17.01], [5.98, 4.25, 17.16], [-0.29, 12.26, 17.08], [0.82, 9.72, 16.95], [1.99, 7.1, 16.99], [3.14, 4.49, 17.16], [4.32, 1.95, 16.97], [-1.95, 9.93, 17.02], [-0.8, 7.38, 16.97], [0.3, 4.78, 17.1], [1.45, 2.18, 17.0], [-0.14, -0.18, 17.11], [1.53, 4.3, 1.51], [1.52, 8.51, 1.5], [1.51, 12.73, 1.51], [4.51, 4.29, 1.54], [4.52, 8.52, 1.49], [4.49, 12.72, 1.49], [7.49, 4.29, 1.55], [7.5, 8.52, 1.49], [-1.48, 8.51, 1.49], [-1.47, 12.73, 1.54], [1.53, 6.41, 3.66], [1.52, 10.62, 3.66], [4.51, 2.18, 3.64], [4.53, 6.41, 3.66], [4.52, 10.62, 3.65], [4.5, 14.84, 3.65], [7.52, 6.4, 3.65], [-1.45, 6.4, 3.65], [-1.47, 10.62, 3.66], [1.54, 2.19, 3.64], [1.53, 8.51, 5.71], [1.52, 12.74, 5.72], [4.52, 4.3, 5.76], [4.54, 8.52, 5.71], [4.52, 12.73, 5.72], [7.5, 4.3, 5.75], [7.53, 8.51, 5.73], [-1.44, 8.52, 5.71], [-1.45, 12.73, 5.74], [1.54, 4.3, 5.76], [1.55, 10.63, 7.86], [4.51, 2.19, 7.84], [4.56, 6.41, 7.81], [4.54, 10.63, 7.82], [4.52, 14.84, 7.84], [7.52, 6.41, 7.83], [-1.42, 6.41, 7.88], [-1.46, 10.62, 7.83], [1.54, 2.19, 7.84], [1.56, 6.41, 7.83], [1.5, 12.71, 9.89], [4.54, 4.3, 9.95], [4.57, 8.52, 9.82], [4.53, 12.76, 9.78], [7.5, 4.28, 9.95], [7.56, 8.57, 9.96], [-1.46, 8.46, 9.88], [-1.47, 12.72, 9.91], [1.58, 4.32, 9.97], [1.64, 8.56, 9.84], [0.38, 8.5, 12.21]], "top_of_the_easiest_route_A": [[-0.14, -0.89, 21.57], [-0.09, 3.38, 21.46], [-0.14, 7.58, 21.45], [-0.17, 11.75, 21.54], [2.89, 3.37, 21.54], [2.87, 7.56, 21.46], [2.82, 11.73, 21.48], [5.86, 3.34, 21.57], [5.86, 7.55, 21.42], [5.82, 11.78, 21.43], [5.66, 13.47, 19.33], [6.72, 10.92, 19.28], [-1.22, 3.97, 19.33], [-0.05, 1.44, 19.28], [3.97, 11.2, 19.32], [4.97, 8.47, 19.32], [6.04, 5.85, 19.37], [7.35, 3.35, 19.55], [1.17, 11.45, 19.47], [2.27, 8.81, 19.4], [3.26, 6.08, 19.41], [4.46, 3.52, 19.54], [2.78, 13.7, 19.25], [-0.48, 9.04, 19.4], [0.5, 6.36, 19.38], [1.59, 3.73, 19.47], [2.86, 1.25, 19.24], [-1.7, 11.62, 19.53], [1.38, 1.24, 21.7], [1.42, 5.46, 21.79], [1.3, 9.68, 21.8], [4.34, 1.22, 21.7], [4.41, 5.44, 21.79], [4.32, 9.67, 21.76], [4.3, 13.88, 21.74], [7.38, 5.45, 21.75], [-1.6, 5.46, 21.75], [-1.68, 9.68, 21.79], [0.05, 2.19, 1.52], [0.03, 6.4, 1.54], [-0.04, 10.6, 1.51], [3.01, 2.2, 1.5], [3.02, 6.41, 1.56], [3.0, 10.65, 1.56], [2.98, 14.81, 1.57], [6.02, 6.41, 1.55], [6.04, 10.59, 1.46], [5.95, 14.84, 1.54], [0.02, 4.29, 3.63], [-0.04, 8.46, 3.6], [0.02, 12.74, 3.62], [2.98, 4.32, 3.64], [3.01, 8.54, 3.63], [2.98, 12.94, 3.44], [5.98, 4.29, 3.63], [6.04, 8.42, 3.61], [5.95, 12.72, 3.62], [0.06, 0.09, 3.64], [-0.03, 6.36, 5.79], [0.16, 10.61, 5.82], [2.96, 2.23, 5.8], [3.01, 6.4, 5.8], [3.14, 11.19, 4.98], [3.01, 14.83, 5.76], [5.98, 6.4, 5.76], [5.94, 10.62, 5.77], [6.05, 14.89, 5.8], [0.01, 2.18, 5.78], [0.04, 8.51, 7.9], [-0.07, 12.78, 7.93], [3.01, 4.29, 7.9], [3.02, 8.35, 8.0], [2.94, 12.54, 7.78], [5.99, 4.25, 7.9], [5.98, 8.48, 7.85], [6.0, 12.72, 7.92], [-0.02, 0.06, 7.9], [0.0, 4.28, 7.88], [-0.2, 10.71, 10.58], [2.96, 2.2, 10.09], [3.02, 6.39, 10.26], [2.93, 10.59, 10.23], [2.94, 14.79, 10.07], [6.01, 6.4, 10.13], [6.0, 10.59, 10.23], [5.9, 14.75, 10.21], [0.01, 2.2, 10.09], [0.0, 6.35, 10.23], [4.28, 14.47, 12.14], [5.37, 11.86, 12.28], [6.38, 9.16, 12.27], [7.57, 6.56, 12.13], [2.6, 12.11, 12.27], [3.62, 9.4, 12.31], [4.73, 6.77, 12.25], [6.01, 4.3, 12.4], [-0.18, 12.4, 12.37], [0.92, 9.73, 12.52], [1.93, 7.02, 12.42], [3.09, 4.55, 12.35], [4.39, 2.07, 12.11], [-1.88, 9.97, 12.42], [-0.81, 7.32, 12.38], [0.22, 4.75, 12.28], [1.5, 2.22, 12.11], [-0.02, -0.14, 12.37], [5.51, 13.44, 14.59], [6.67, 10.83, 14.62], [-1.13, 4.03, 14.6], [0.06, 1.51, 14.54], [3.86, 11.07, 14.59], [5.01, 8.46, 14.64], [6.2, 5.94, 14.6], [7.4, 3.36, 14.64], [1.08, 11.38, 14.71], [2.23, 8.7, 14.72], [3.38, 6.14, 14.67], [4.52, 3.61, 14.65], [2.73, 13.73, 14.52], [-0.6, 8.94, 14.7], [0.54, 6.35, 14.68], [1.68, 3.83, 14.62], [2.89, 1.33, 14.57], [-1.7, 11.59, 14.71], [4.2, 14.4, 17.02], [5.34, 11.85, 16.99], [6.48, 9.25, 17.03], [7.59, 6.62, 17.0], [2.53, 12.07, 17.03], [3.69, 9.51, 17.03], [4.8, 6.86, 17.04], [5.97, 4.26, 17.12], [-0.3, 12.27, 17.1], [0.89, 9.75, 17.09], [2.0, 7.13, 17.09], [3.14, 4.49, 17.12], [4.33, 1.96, 16.99], [-1.92, 9.96, 17.08], [-0.79, 7.38, 17.05], [0.34, 4.76, 17.09], [1.46, 2.18, 16.99], [-0.14, -0.18, 17.11], [1.52, 4.3, 1.51], [1.51, 8.51, 1.51], [1.42, 12.7, 1.45], [4.5, 4.3, 1.54], [4.5, 8.5, 1.49], [4.56, 12.7, 1.42], [7.49, 4.3, 1.55], [7.52, 8.5, 1.48], [-1.51, 8.5, 1.5], [-1.48, 12.74, 1.54], [1.51, 6.4, 3.67], [1.32, 10.52, 3.52], [4.4, 2.26, 3.7], [4.48, 6.4, 3.68], [4.75, 10.45, 3.45], [4.57, 14.92, 3.71], [7.52, 6.36, 3.66], [-1.48, 6.37, 3.66], [-1.48, 10.61, 3.68], [1.52, 2.2, 3.65], [1.42, 8.32, 5.64], [1.38, 12.86, 5.77], [4.5, 4.29, 5.75], [4.47, 8.53, 5.74], [2.43, 10.24, 6.84], [7.47, 4.29, 5.75], [7.46, 8.5, 5.74], [-4.28, 8.68, 5.84], [-1.46, 12.75, 5.75], [1.49, 4.31, 5.75], [1.0, 10.7, 8.55], [4.49, 2.16, 7.86], [4.54, 6.33, 7.9], [4.65, 10.58, 8.03], [4.47, 14.8, 7.89], [7.46, 6.38, 7.88], [-1.48, 6.39, 7.91], [-1.55, 10.62, 7.92], [1.46, 2.2, 7.88], [1.47, 6.35, 7.91], [1.44, 12.81, 9.91], [4.51, 4.28, 9.93], [4.58, 8.48, 9.93], [4.37, 12.69, 9.84], [7.46, 4.26, 9.95], [7.49, 8.48, 9.86], [-1.49, 8.49, 9.93], [-1.59, 12.76, 9.93], [1.53, 4.28, 9.89], [1.47, 8.46, 10.02], [-1.46, 8.52, 5.75]]}, "notes_on_the_results": {"doubts": ["For the Al interstitial, at the interface: the host can rebuild around it into a structure that is 1.14 eV lower in r²SCAN, at the relaxations' settings. That was set aside, so its forms here are only metastable, and a route through rebuilt ones might have a lower top.", "For the Al interstitial, at the interface: its route along [001] passes a form with an atom on another element's site, and such routes weren't sought systematically.", "For the Al interstitial, at the interface: its route along [1-10] passes a form with an atom on another element's site, and such routes weren't sought systematically.", "For the Al interstitial, at the interface: its highest hop along [001] moves 6 atoms at once, by 10.9 Å in all, in a cell only 9.9 Å wide, so its barrier may depend on that width.", "For the Al interstitial, at the interface: its highest hop along [1-10] moves 6 atoms at once, by 10.9 Å in all, in a cell only 9.9 Å wide, so its barrier may depend on that width.", "For the Al interstitial, in the perfect crystal: its lowest form has an atom on another element's site, and might come apart.", "For the Al interstitial, in the perfect crystal: its route in any direction passes a form with an atom on another element's site, and such routes weren't sought systematically."]}, "run_times": ["search for forms and paths on the learned potential PET-MAD (193 atoms): 8,714 s on 16 vCPUs (AMD EPYC).", "r²SCAN relaxations of forms, paths and saddles in our DFT code, 33 runs (129 to 193 atoms): 92 to 7,387 s each on 8 vCPUs (AMD EPYC, Intel Xeon).", "search for forms and paths on the learned potential PET-MAD, 14 runs (129 to 193 atoms): 2 to 4,754 s each on 8 vCPUs (AMD EPYC, Intel Xeon).", "r²SCAN single point, with a search for lower electronic states, in our DFT code, in which at least one calculation stopped for want of memory, 3 runs (193 atoms): 1,766 to 4,903 s each on 16 vCPUs (AMD EPYC, AMD EPYC 9755, Intel Xeon 6975P-C).", "r²SCAN single point, with a search for lower electronic states, in our DFT code, 6 runs (129 to 433 atoms): 35 to 310 s each on one H100.", "r²SCAN single point, with a search for lower electronic states, in our DFT code, 7 runs (193 atoms): 1,720 to 2,733 s each on 16 vCPUs (AMD EPYC 9755, Intel Xeon 6975P-C, Intel Xeon Platinum 8488C).", "PBEsol stresses of the perfect crystal, for its lattice, in our DFT code (2 atoms): 5 s on 16 vCPUs (AMD EPYC).", "PBEsol single point, with a search for lower electronic states, in our DFT code, 3 runs (193 atoms): 25 to 29 s each on one H100.", "RPBE stresses of the perfect crystal, for its lattice, in our DFT code (2 atoms): 5 s on 16 vCPUs (AMD EPYC).", "RPBE single point, with a search for lower electronic states, in our DFT code, 3 runs (193 atoms): 31 to 36 s each on one H100.", "r²SCAN single point, with a search for lower electronic states, in our DFT code, 5 runs (128 to 192 atoms): 28 to 64 s each on one H200.", "PBEsol single point, with a search for lower electronic states, in our DFT code, 4 runs (128 to 192 atoms): 17 to 25 s each on one H200.", "RPBE single point, with a search for lower electronic states, in our DFT code, 4 runs (128 to 192 atoms): 17 to 30 s each on one H200.", "r²SCAN relaxation in our DFT code (129 atoms): 191 s on 8 vCPUs (Intel Xeon).", "r²SCAN relaxation in our DFT code (433 atoms): 22 s on one H100."]}